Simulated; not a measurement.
{"formula": "HfCoC", "space_group": "P-62m", "property": "orbital make-up of the electronic states", "method": {"name": "r²SCAN, with Löwdin's projections of the states", "program": "our DFT code", "known_error": "In our tests on 61 crystals, our DFT code and VASP agreed within 0.05 eV on a centre and 1 point on a share nine times in ten, but another choice of orbitals often changes a share by 10 to 60% of itself, and typically moves a centre by 0.1 eV, or by 0.3 for an early metal's d and 0.7 for a metal's p."}, "notes": ["Our DFT code projects the states on free atoms' orbitals, made orthogonal by Löwdin's method, and our own script averages over energy, so counts and shares are approximate.", "A shell's centre is the mean energy of the middle 80% of its filled states, over all its element's atoms, and its marks are the means around their 10% and 90% points. Its count includes its share of the bonds, so a formally empty shell has one too.", "Energies are from the Fermi level, and states are counted down to −12 eV, or −17 for Hf 5d and C 2p. A shell may have gaps between its marks, so its centre is a mean and needn't be a level. Weight in a distant band can pull a mark far out, and the centre too.", "Densities of states are of both spins, and are converged to about 5%, except beside narrow peaks and in dips. Those at the Fermi level are averaged over about 0.1 eV, so beside a steep edge they take in its tail.", "The rest of the states lies in shells that aren't named, such as most elements' outer s, or in no orbital, as between the atoms. Most metals' empty p shells aren't projected on, so their neighbours' counts and shares take in part of that weight.", "These states are calculated without spin–orbit coupling, which would split Hf 5d.", "The remaining notes are on the crystal's structure and ground state.", "r²SCAN can give a metal moments that are too large, or that the real one lacks, and can choose the wrong order."], "values": {"filled_shells": {"Hf 5d": {"electrons_per_atom": 3.1, "centre_eV": -3.98, "lower_mark_eV": null, "upper_mark_eV": -1.2}, "Co 3d": {"electrons_per_atom": 7.7, "centre_eV": -2.61, "lower_mark_eV": -4.9, "upper_mark_eV": -1.1}, "C 2p": {"electrons_per_atom": 3.4, "centre_eV": -4.55, "lower_mark_eV": -6.8, "upper_mark_eV": -1.8}}, "states_at_the_fermi_level_per_eV_per_atom": 0.21, "mean_states_per_eV_per_atom_in_ranges_from_the_fermi_level": {"−1.5 to 0 eV": 0.51, "−0.3 to 0 eV": 0.29, "0 to 0.3 eV": 0.22, "0 to 1.5 eV": 0.47}, "shares_at_the_fermi_level_percent": {"Co 3d": 43, "Hf 5d": 35, "C 2p": 14, "the rest": 7}, "states_at_the_fermi_level_per_eV_per_atom_of_its_element": {"Hf 5d": 0.22, "Co 3d": 0.27, "C 2p": 0.089}}, "structure": {"cell": {"a": 5.973, "c": 3.23}, "sites": [["Hf", "3f", 0.4073, 0, 0], ["Co", "3g", 0.7603, 0, 0.5], ["C", "1a", 0, 0, 0], ["C", "2d", "1/3", "2/3", 0.5]], "relaxed_in": "r²SCAN", "starting_structure": "a guess, made by putting other elements into a known structure and scaling its cell"}, "ground_state": {"method": "r²SCAN", "program": "our DFT code", "energy_above_hull_meV_per_atom": 370, "magnetic_order": "antiferromagnetic"}, "notes_on_the_results": {"notes": ["Part of Hf 5d lies far down, among the s bands, which pull its lower mark down to −9.7 eV, so that isn't given as a value.", "Within 1.5 eV of the Fermi level the density of states, per eV and atom and averaged over about 0.1 eV, is highest (1.12) at −1.45 eV. Within 1.5 eV of the Fermi level it is lowest (0.14) at −0.40 eV."]}, "run_times": {"this_property": ["Our DFT code, r²SCAN single point with density of states (18 atoms, 294 k-points, 1,690-point k-mesh for the density of states, spin-polarised): 70 s on 16 vCPUs (AMD EPYC)."]}}